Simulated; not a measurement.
{"material": "Im-3m Mo(110) on P-43m Cu₃NbS₄(110)", "family": "metals on semiconductors and insulators", "design": {"substrate": "Cu3NbS4", "film": "Mo", "fit": 1}, "method": "One abrupt interface between two stoichiometric slabs in vacuum, at 0 K, with the film strained to the substrate. Indices are on the axes of each space group's standard setting. Each crystal was relaxed beforehand in r²SCAN+rVV10 in VASP. The learned potential PET-MAD ranked its faces and endings, and with D3 chose the arrangement, and but for magnetic metals and some other magnets set the film's thinning and inner displacements and each slab's far face, which DFT holds as they are. r²SCAN+rVV10 in our DFT code (PAW, 480 eV, dipole correction) relaxed up to 6 Å on each side of the interface, and the same atoms of each slab alone, for up to three pairs of endings. The values are those of the pair with the highest work of separation less the cost of its two cuts, which is the potential's less what the bare slabs gain in DFT. Band edges are those of the unstrained bulk crystals in HSE06, plus any spin–orbit shift from r²SCAN in VASP, lined up by the atoms' potentials in each slab's middle, and followed to the interface along any field there.", "check_against_measurements": {"summary": "The barriers were compared with published measurements on 249 pairs, whatever face was measured and with a pair's two barriers related by its measured gap, and were 0.45 eV off for electrons and 0.53 for holes (root mean square), with the largest misses on wide gaps. Their differences between two substrates under one metal beat predicting none, though for electrons only narrowly without the gaps of over 5 eV, but those between two metals on one substrate didn't: they were 0.44 eV off against 0.38, though 70% of those measured at 0.2 eV or more had the right sign. The works were compared with those of 62 pairs, mostly from liquid drops on ceramics or glass and then raised by 28% (the median by which the solid metals' calculated surface energies exceed their liquids' measured surface tensions), and were 0.76 J/m² too high on average, most of all on nitrides, SiC and diamond, and their differences were worse than predicting none (1.04 against 0.54 J/m²). The dipole is unchecked. Where two metals' barriers were calculated to differ by 0.65 eV or more, the measured difference was typically a third of that, so a ranking of metals is the calculation's, and may not hold in real contacts. The 25 electron barriers that were calculated at 0.6 eV or less, with 1.5 eV or more for holes, were 0.5 eV too low on average. About a fifth of the library was added after this comparison: most of its magnets, ordered alloys and semimetals, every crystal of over 24 atoms, and those with Pr, Nd or a noble gas. Eleven electron barriers with those metals, seven of them Cr's, were then 0.77 eV off, or 0.43 without Cr on BN, which was 2.2 eV too low. Three more were stopped unfinished.", "properties": {"electron barrier": {"bar": "missed, with an error in a change of substrate of 0.63 eV, against a bar of 0.40 and 1.31 for predicting no change", "least_change_taken_as_resolved": "0.65 eV"}, "hole barrier": {"bar": "missed, with an error in a change of substrate of 0.80 eV, against a bar of 0.40 and 1.71 for predicting no change", "least_change_taken_as_resolved": "0.8 eV"}}, "failed": {"a barrier's change between two metals on one substrate": "an error of 0.44 eV, against a bar of 0.40 and 0.38 for predicting no change", "work of separation": "an error in a change of 1.04 J/m², against a bar of 0.45 and 0.54 for predicting no change"}}, "warnings": ["Nothing tests how far the two crystals would react in time, or whether this interface could be grown. Other faces, endings or oxygen contents can give very different values."], "caution": "Some of these results are doubtful; see the notes after them.", "substrate": {"formula": "Cu3NbS4", "space_group": "P-43m", "lattice_lengths_A": [5.448, 5.448, 5.448], "face": "(110)", "cells_in_the_ending": 1, "outer_planes_before_relaxing": "CuS, CuNbS₂ at 1.9 Å (the cut goes through a plane of Cu₂S₂, and leaves it partly filled, with CuS)", "on_the_relaxed_bare_face": "each element's outermost atom lies at a depth of 0.0 Å for S, 1.7 Å for Nb and 1.9 Å for Cu", "hse06_gap_eV": 2.58, "r2scan_rvv10_gap_without_spin_orbit_coupling_eV": 1.81, "spin_orbit_coupling_included": true, "bare_ionisation_energy_eV": 7.5, "bare_electron_affinity_eV": 4.92}, "film": {"formula": "Mo", "space_group": "Im-3m", "lattice_lengths_A": [3.149, 3.149, 3.149], "face": "(110)", "cells_in_the_ending": 1, "outer_planes_before_relaxing": "Mo, Mo at 2.2 Å", "note": "The lattice lengths are the unstrained crystal's, and the bare levels the strained film's.", "bare_work_function_eV": 4.68}, "fit": "6 cells of Mo(110) on 1 of Cu₃NbS₄(110), with [1-1-1] along [001], in 42.0 Å² and 76 atoms; the film is strained by −0.1% and −0.1% in the plane and +0.1% along its normal", "values": {"electron_barrier_eV": 0.66, "hole_barrier_eV": 1.92, "work_of_separation_J_per_m2": 2.34, "shortest_distance_across_A": 2.36, "interface_dipole_eV": -0.9}, "standard_errors": {}, "definitions": {"electron_barrier_eV": "The substrate's conduction edge less the Fermi level.", "hole_barrier_eV": "The Fermi level less the substrate's valence edge.", "work_of_separation_J_per_m2": "The energy to part the interface into two relaxed slabs, with the film still strained.", "shortest_distance_across_A": "The shortest distance between an atom of the substrate and one of the film.", "interface_dipole_eV": "How far joining raises the film's levels against the substrate's, from where a common vacuum level puts them."}, "search": ["the learned potential PET-MAD, with D3's dispersion, relaxed 32 placings, and has a work of separation of 2.64 J/m² for this one", "Cu₃NbS₄ ends, before relaxing and in one cell of its face, in CuS, CuNbS₂ at 1.9 Å (the cut goes through a plane of Cu₂S₂, and leaves it partly filled, with CuS)"], "other_endings": [], "bonding": "shortest distance across 2.36 Å (Mo–S, the film's atom first); contacts within 1.17 times their covalent radii and 0.7 Å of both atoms' shortest: Mo–S 16.7 per nm² at 2.36–2.65 Å, Mo–Cu 11.9 per nm² at 2.64–3.18 Å, Mo–Nb 7.1 per nm² at 2.69–2.99 Å", "structure": {"cell_A": [[5.448, 0.0, 0.0], [0.0, 7.704, 0.0], [0.0, 0.0, 44.8]], "symbols": "Cu S Cu Nb S S S Cu Cu S Cu Nb S S S Cu Cu S Cu Nb S S S Cu Cu S Cu Nb S S S Cu Cu S Cu Nb S S S Cu Mo Mo Mo Mo Mo Mo Mo Mo Mo Mo Mo Mo Mo Mo Mo Mo Mo Mo Mo Mo Mo Mo Mo Mo Mo Mo Mo Mo Mo Mo Mo Mo Mo Mo Mo Mo", "substrate_atoms": 40, "positions_from_the_learned_potential_A": [[2.97, 5.98, 7.47], [4.18, 4.19, 7.03], [0.01, 3.94, 8.96], [2.74, 3.85, 8.86], [1.4, 5.81, 9.03], [1.36, 2.04, 8.92], [4.03, 3.81, 10.78], [2.67, 1.93, 10.83], [2.77, 5.74, 10.88], [4.06, 0.0, 10.89], [0.0, 0.0, 12.78], [2.72, 0.0, 12.78], [1.39, 1.89, 12.78], [1.39, 5.82, 12.78], [4.06, 0.0, 14.66], [2.72, 5.78, 14.7], [2.72, 1.93, 14.7], [4.06, 3.85, 14.74], [0.0, 3.85, 16.63], [2.72, 3.85, 16.63], [1.39, 5.74, 16.63], [1.39, 1.96, 16.63], [4.06, 3.85, 18.52], [2.72, 1.93, 18.55], [2.72, 5.78, 18.55], [4.06, 0.0, 18.59], [0.0, 0.0, 20.48], [2.72, 0.0, 20.48], [1.39, 1.89, 20.48], [1.39, 5.82, 20.48], [4.11, 0.04, 22.35], [2.68, 5.72, 22.4], [2.74, 1.92, 22.4], [3.92, 3.81, 22.64], [5.02, 3.96, 24.62], [2.4, 3.85, 24.46], [0.97, 5.64, 24.06], [1.57, 1.62, 24.74], [3.56, 6.79, 25.17], [0.06, 0.02, 24.38], [0.21, 6.4, 37.77], [1.11, 5.12, 35.64], [0.2, 6.4, 33.41], [1.11, 5.11, 31.21], [0.21, 6.38, 28.96], [1.03, 5.11, 26.69], [1.11, 1.27, 37.77], [2.02, 7.68, 35.64], [1.11, 1.26, 33.41], [2.02, 7.68, 31.2], [1.14, 1.29, 28.99], [1.97, 7.68, 26.73], [2.02, 3.83, 37.77], [2.93, 2.55, 35.64], [2.02, 3.83, 33.41], [2.93, 2.55, 31.21], [2.02, 3.83, 28.92], [3.0, 2.52, 26.75], [2.93, 6.4, 37.77], [3.84, 5.12, 35.64], [2.93, 6.4, 33.41], [3.83, 5.11, 31.18], [2.9, 6.39, 28.97], [3.77, 5.05, 26.76], [3.84, 1.27, 37.77], [4.75, 7.68, 35.64], [3.83, 1.26, 33.41], [4.74, 7.68, 31.2], [3.83, 1.27, 28.98], [4.77, 0.0, 26.96], [4.75, 3.83, 37.77], [0.21, 2.55, 35.64], [4.74, 3.83, 33.41], [0.21, 2.55, 31.19], [4.76, 3.82, 28.97], [0.23, 2.49, 26.73]], "relaxed_positions_A": [[2.97, 5.98, 7.47], [4.18, 4.19, 7.03], [0.01, 3.94, 8.96], [2.74, 3.85, 8.86], [1.4, 5.81, 9.03], [1.36, 2.04, 8.92], [4.03, 3.81, 10.78], [2.67, 1.93, 10.83], [2.77, 5.74, 10.88], [4.06, 0.0, 10.89], [0.0, 0.0, 12.78], [2.72, 0.0, 12.78], [1.39, 1.89, 12.78], [1.39, 5.82, 12.78], [4.06, 0.0, 14.66], [2.72, 5.78, 14.7], [2.72, 1.93, 14.7], [4.06, 3.85, 14.74], [0.0, 3.85, 16.63], [2.72, 3.85, 16.63], [1.39, 5.74, 16.63], [1.39, 1.96, 16.63], [4.06, 3.85, 18.52], [2.72, 1.93, 18.55], [2.72, 5.78, 18.55], [4.06, 0.0, 18.59], [0.0, 0.0, 20.48], [2.72, 0.0, 20.48], [1.39, 1.89, 20.48], [1.39, 5.82, 20.48], [4.1, 0.05, 22.33], [2.65, 5.74, 22.42], [2.76, 1.96, 22.36], [3.91, 3.85, 22.66], [4.99, 3.97, 24.69], [2.36, 3.83, 24.51], [0.94, 5.68, 24.15], [1.61, 1.59, 24.76], [3.57, 6.77, 25.17], [-0.0, 0.12, 24.32], [0.24, 6.38, 37.81], [1.15, 5.1, 35.68], [0.24, 6.38, 33.45], [1.15, 5.1, 31.24], [0.23, 6.37, 28.99], [1.06, 5.1, 26.72], [1.15, 1.25, 37.81], [2.06, 7.66, 35.68], [1.15, 1.24, 33.45], [2.05, 7.66, 31.23], [1.16, 1.27, 29.03], [2.0, 7.69, 26.75], [2.06, 3.81, 37.81], [2.97, 2.53, 35.68], [2.06, 3.81, 33.45], [2.96, 2.54, 31.24], [2.05, 3.82, 28.96], [3.05, 2.54, 26.77], [2.97, 6.38, 37.81], [3.88, 5.1, 35.68], [2.96, 6.38, 33.45], [3.87, 5.09, 31.22], [2.93, 6.38, 29.01], [3.8, 5.08, 26.82], [3.88, 1.25, 37.81], [4.78, 7.66, 35.68], [3.87, 1.24, 33.45], [4.77, 7.67, 31.22], [3.85, 1.25, 29.01], [4.8, 0.0, 26.96], [4.78, 3.81, 37.81], [0.24, 2.53, 35.68], [4.78, 3.81, 33.45], [0.24, 2.54, 31.22], [4.78, 3.81, 29.01], [0.28, 2.49, 26.75]], "largest_force_eV_per_A": 0.059}, "notes_on_the_results": {"known_limit": "Against measurements of liquid metals on crystals with a gap, this method's works of separation did worse than predicting no change. They are those of ideal, clean faces, and can be many times the measured ones, above all on diamond, SiC and nitrides. ", "warnings": ["Cu₃NbS₄'s bare levels, and so the dipole, are those of its partly filled plane, and may be far from a real surface's. So may the line-up, where the crystals hardly bond.", "The joined cell has rearranged, moving an atom of Cu in Cu₃NbS₄ by 3.9 Å, and another search could end elsewhere.", "The crystals have begun to react or mix, and the values include that. These atoms have lost at least half of their shortest bonds to their own crystal, and are bonded to the other: 1 Cu of Cu₃NbS₄ (from S to Mo) and 1 S of Cu₃NbS₄ (from Cu to Mo).", "Alone, the slab of Cu₃NbS₄ has rearranged, moving an atom of Cu by 4.0 Å. Its bare levels are that slab's, and the work is measured against it."]}, "run_times": ["structure search with the learned potential PET-MAD and D3 (76 atoms): 175 s on 16 vCPUs (AMD EPYC).", "r²SCAN+rVV10 potentials and edges of a bulk crystal in our DFT code (8 atoms): 8 s on 16 vCPUs (Intel Xeon).", "HSE06 band edges of a bulk crystal in our DFT code (8 atoms): 28 s on 16 vCPUs (AMD EPYC).", "r²SCAN+rVV10 relaxation of a slab in our DFT code, 3 runs (36 to 76 atoms): 23 to 178 s each on 16 vCPUs (AMD EPYC).", "r²SCAN+rVV10 single point of a slab in our DFT code, 3 runs (36 to 76 atoms): 17 to 179 s each on 16 vCPUs (AMD EPYC, Intel Xeon)."]}